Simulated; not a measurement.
{"reaction": "RhCp(CO) + CH3OH → RhH(CH3O)Cp(CO)", "what": "Oxidative addition in the gas: the metal inserts into the O–H bond of CH3OH.", "abbreviations": {"Cp": "cyclopentadienyl, C5H5"}, "about": "One reaction of two uncharged molecules in the gas. The first is a precursor for atomic layer or chemical vapour deposition, a fragment of one or the product of its earlier exchanges, and the other a co-reactant, etchant, by-product or radical that it may meet. Such reactions run where doses overlap, and are only analogues of those on a surface. The reaction was listed by rule, so the same pair may react faster in another way, and its molecules may never have been made. Each is taken as a monomer, though some, such as BH3 and many of Al's, dimerise. Formulas show which atoms are joined, and no multiple bonds.", "method": {"program": "PySCF 2.15.1, in Gaussian basis sets with density fitting. Elements beyond Kr have scalar-relativistic core potentials, and lighter ones no relativity.", "search": "The learned potential OrbMol-v2 searched each molecule's shapes, conformers and spins. It sought the path from random guesses with the bonds half made, and by drawing the free molecules together, and followed each saddle down on both sides. Isomers of one complex are taken to interconvert freely.", "structures": "The lowest few forms of each molecule and the lowest path's saddles were relaxed in ωB97X-D3(BJ), in def2-TZVP with def2-SVP on C and H. So were that path's intermediates, and the reactants' complex and the deepest one where the potential binds them by over 34 kJ/mol, in one whole spin. That functional also gave the harmonic vibrations (by finite differences), the dipoles, the Mayer bond orders and the Hirshfeld charges, whose free atoms are spherical, spin-restricted Hartree–Fock ones.", "energies": "Single points on those structures in def2-TZVPD, with no counterpoise correction. ωB97M-V is the main method, and each molecule has the spin that is lowest in it. Open shells are unrestricted, and so is a singlet saddle, pair's complex or molecule with a partly filled d shell, where ωB97X-D3(BJ) finds that lower. Those states were tested for stability only in that functional, from which the others start. The d⁰ molecules of Cr, Ru and Os were tested too, unless a doubt says otherwise, but are taken as open shells only where all four functionals prefer that by 8 kJ/mol or more, since exact exchange favours it. Other singlet molecules are restricted and untested. r²SCAN has no exact exchange, and usually puts barriers too low. Spin–orbit coupling is left out, but for the levels of free O, OH and halogen atoms, which are from separate first-order PBE0 runs in our DFT code.", "CCSD(T)": "On restricted Hartree–Fock orbitals with a frozen core, in def2-TZVPP, plus MP2's change on going to def2-QZVPP. It isn't extrapolated to a complete basis. Transition metals' outer s and p shells, and the d shells of Ga to Br and In to I, are correlated in these valence bases with no counterpoise correction, which overbinds their saddles and complexes (by up to 26 kJ/mol, or 39%, in a few tests in MP2).", "thermal_terms": "Ideal gases at 1 bar, of rigid rotors with unscaled harmonic vibrations, each in one conformer. The entropy of modes under about 100 cm⁻¹ is damped by Grimme's formula. All the methods share these terms.", "rates": "Transition-state theory from the free reactants over each saddle, with Eckart's tunnelling. That is in series with their meeting, as hard spheres 5 Å across, and with the products' parting, by detailed balance with such a meeting (or for a single product, with its falling apart at kT/h). They're forward rates, in the limit of high pressure, with any complex in a steady state. An error of 10 kJ/mol changes one eightfold at 300 °C. The shared entropies' error can be tenfold too, and isn't in the spread."}, "known_errors": ["Against measurements on small molecules, ωB97M-V missed three of our five marks. Its reaction enthalpies are off by 7 kJ/mol on average (8%) in 27 cases with no transition metal, which passed, and by 20 (24%) in 14 with one, which missed. Its 16 rates of abstraction are off threefold on average, which passed. Its 12 other rates are off twentyfold, and their changes between like cases by 106%, which missed. The worst are its only two of transition metals: Ti(NMe2)4 with NH3 is ten million times too slow, for no known reason, and Fe(CO)4 with H2, which changes spin, 20,000 times too fast. Its 20 activation energies are off by 7 kJ/mol (42%), which missed. In that order CCSD(T), which lacks that Ti case, is off by 6%, 16%, elevenfold, eightfold and 21%. Four more cases have no calculated rate. Nearly all the rates are of silanes and germanes, and none is of Mo, W, Ru, Rh or Ir, nor of an exchange between centres, a silylation, an addition to an oxo or a transfer of O.", "In 47 random cases with a rate, most of them small, a separate search from other random starts gave one over ten times higher in 1 (2%), by 300,000 times, and over ten times lower in 2.", "DFT refines only the potential's lowest saddle for a stage, unless that fails. "], "molecules": {"RhCp(CO)": {"spin": "singlet", "other_spins_over_it_kJ_mol": {"triplet": {"ωB97M-V": 2.1, "PW6B95-D3(BJ)": 2.7, "PBE0-D3(BJ)": -0.2, "r²SCAN-D4": -1.4}}, "charges_e": ["Rh +0.22"], "dipole_D": 2.07, "symmetry_number": 1}, "CH3OH": {"spin": "singlet", "reacting_bonds": ["O–H 0.96 Å, order 0.98"], "charges_e": ["O -0.26"], "dipole_D": 1.78, "symmetry_number": 1}, "RhH(CH3O)Cp(CO)": {"spin": "singlet", "reacting_bonds": ["Rh–O 1.99 Å, order 0.72", "Rh–H 1.54 Å, order 0.87"], "charges_e": ["Rh +0.38"], "dipole_D": 3.45, "symmetry_number": 1}}, "the_parted_bond_in_the_product": "O–H 2.48 Å, order 0.00", "reaction_enthalpy_at_298_K_kJ_mol": {"ωB97M-V": -45.6, "PW6B95-D3(BJ)": -40.1, "PBE0-D3(BJ)": -47.7, "r²SCAN-D4": -80.8, "CCSD(T)": -55.8, "range": "40.7 kJ/mol, 75% of their mean size", "signs": "agree"}, "of_which_zero_point_kJ_mol": 1.5, "reaction_entropy_at_298_K_J_mol_K": -169.9, "ωB97M-V_reaction_free_energy_at_1_bar_kJ_mol": {"100 °C": 18.3, "200 °C": 36.0, "300 °C": 53.5, "400 °C": 71.0}, "paths": [{"whole_spin": "singlet", "tries": 264, "path": "The lowest found. A lower one may exist.", "stages": [{"saddle_between": "the reactants' complex and the product, by descents on the potential, whose saddle is like this one", "imaginary_mode_cm-1": "1159i", "enthalpy_over_the_free_reactants_at_298_K_kJ_mol": {"ωB97M-V": 11.0, "PW6B95-D3(BJ)": 12.5, "PBE0-D3(BJ)": 3.1, "r²SCAN-D4": -28.3, "CCSD(T)": -5.9, "range": "40.8 kJ/mol, 336% of their mean size", "signs": "differ"}, "of_which_zero_point_kJ_mol": -2.8, "entropy_at_298_K_J_mol_K": -175.9, "parting": ["O–H 1.46 Å, order 0.29"], "forming": ["Rh–O 2.07 Å, order 0.49", "Rh–H 1.57 Å, order 0.63"], "charge_on_the_first_reactants_atoms_e": 0.2, "structure_Å": "Rh 0.00 0.00 0.00; C 1.87 -0.77 0.92; H 2.86 -0.43 0.60; C 1.12 -0.21 2.03; H 1.42 0.65 2.62; C -0.08 -0.92 2.14; H -0.88 -0.73 2.85; C -0.10 -1.91 1.08; H -0.90 -2.64 0.92; C 1.16 -1.88 0.41; H 1.47 -2.54 -0.40; C -1.73 0.15 -0.67; O -2.80 0.20 -1.05; C -0.17 2.75 -1.17; H -0.79 3.07 -0.31; H 0.39 3.62 -1.54; H -0.86 2.42 -1.97; O 0.75 1.75 -0.80; H 0.50 0.45 -1.42"}], "lowest_complexes_found": [{"what": "the reactants' complex", "enthalpy_over_the_free_reactants_at_298_K_kJ_mol": {"ωB97M-V": -84.7, "PW6B95-D3(BJ)": -77.7, "PBE0-D3(BJ)": -80.5, "r²SCAN-D4": -89.8, "range": "12.1 kJ/mol, 15% of their mean size", "signs": "agree"}, "entropy_at_298_K_J_mol_K": -159.9, "parting": ["O–H 0.96 Å, order 0.95"], "forming": ["Rh–O 2.19 Å, order 0.26", "Rh–H 2.64 Å, order 0.00"], "charge_on_the_first_reactants_atoms_e": -0.18}]}], "rates": {"°C": [100, 200, 300, 400], "log10_rate_constant_cm3_per_molecule_and_s": {"ωB97M-V": [-16.8, -16.5, -16.2, -16.0], "PW6B95-D3(BJ)": [-17.0, -16.6, -16.3, -16.1], "PBE0-D3(BJ)": [-15.8, -15.7, -15.5, -15.4], "r²SCAN-D4": [-11.7, -12.4, -12.8, -13.0], "CCSD(T)": [-14.8, -14.8, -14.8, -14.8], "range": [5.3, 4.2, 3.5, 3.1]}, "ωB97M-V_log10_chance_per_collision": [-7.5, -7.1, -6.9, -6.7], "ωB97M-V_limited_at_300_°C_by": "a saddle", "ωB97M-V_tunnelling_factor_at_the_highest_saddle": [2.2, 1.7, 1.4, 1.3]}, "doubts": ["A single product has to lose its energy in collisions, so at a reactor's low pressure the rate can be far lower, or the product may fall apart in another way."], "run_times": ["search over shapes, conformers and spins, with the learned potential OrbMol-v2, 3 runs (6 to 19 atoms): 12 to 129 s each on 4 vCPUs (AMD EPYC, Intel Xeon).", "ωB97X-D3(BJ) relaxations and vibrations, and single points in four functionals, in PySCF, 2 runs (13 to 19 atoms): 1,428 to 1,894 s each on 8 vCPUs (AMD EPYC).", "ωB97X-D3(BJ) relaxations and vibrations, and single points in four functionals, in PySCF (6 atoms): 31 s on 4 vCPUs (AMD EPYC).", "search for a reaction's path, with the learned potential OrbMol-v2, 3 runs (19 atoms): 518 to 763 s each on 16 vCPUs (AMD EPYC).", "ωB97X-D3(BJ) saddle search and vibrations, and single points in four functionals, in PySCF (19 atoms): 1,151 s on 8 vCPUs (AMD EPYC).", "ωB97X-D3(BJ) relaxation of a complex, its vibrations, and single points in four functionals, in PySCF (19 atoms): 1,577 s on 8 vCPUs (AMD EPYC).", "CCSD(T) in a triple-zeta basis, and MP2 in that and a quadruple-zeta one, in PySCF, 2 runs (19 atoms): 6,040 to 11,091 s each on 32 vCPUs (AMD EPYC, Intel Xeon).", "CCSD(T) in a triple-zeta basis, and MP2 in that and a quadruple-zeta one, in PySCF (13 atoms): 2,704 s on 16 vCPUs (Intel Xeon).", "CCSD(T) in a triple-zeta basis, and MP2 in that and a quadruple-zeta one, in PySCF (6 atoms): 21 s on 4 vCPUs (AMD EPYC)."]}